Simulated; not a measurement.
{"series": "Single impacts of Ar at 25 eV on Ge(100)-(2×1), with one Cl on each dimer atom, along the normal", "what_changes": "the aim", "about": "These values are gathered from the members' own records, and the series may have further members that aren't given here. A pair of members is compared in the methods that have both. The methods disagree on it if two put it in opposite orders, each by more than any stated margin, and it's otherwise too close to tell if one is within that margin. Signs are counted likewise. A percentage is null where the mean size is within the margin. Agreement between methods doesn't show that they're right.", "quantities": [{"quantity": "the share of its energy that the projectile takes away, in %", "methods_and_checks": ["Each value is from one trajectory of a neutral atom into a slab at rest, by Born–Oppenheimer dynamics in VASP in the functional that is named. It hasn't been checked against measurements. The periodic cells are small, which can change what leaves and the damage. Such cells were tested against much larger ones with Ar, on a learned potential. Where either cell lost an atom off its top, both lost as many in about 70%. The counts of broken bonds differed by 28% of their mean. Bonds are judged by distance."], "members": [{"member": "a point 0.1 Å from the highest Ge atom", "note": "In r²SCAN: The Ar is reflected, and keeps 0.31 eV (1.2% of its energy). Nothing else leaves within 495 fs. Once relaxed, atoms of the slab that have moved by over 1 Å: 2 Ge and 5 Cl (the deepest began 4.2 Å beneath the host's top). The furthest move is 9.23 Å. Bonds between its remaining atoms that are broken: 4 Ge–Ge and 3 Ge–Cl. New ones: 4 Ge–Cl and 1 Ge–Ge (2.19 to 2.63 Å). Its own record lists a doubt.", "r²SCAN": 1.2}, {"member": "a point 0.1 Å from the highest atom, which is Cl", "note": "In r²SCAN: The Ar is reflected, and keeps 0.87 eV (3.5% of its energy). Nothing else leaves within 499 fs. Once relaxed, atoms of the slab that have moved by over 1 Å: 3 Ge and 4 Cl (the deepest began 1.3 Å beneath the host's top). The furthest move is 3.47 Å. Bonds between its remaining atoms that are broken: 5 Ge–Ge and 1 Ge–Cl. New ones: 3 Ge–Ge and 2 Ge–Cl (2.15 to 2.72 Å). Its own record lists a doubt.", "r²SCAN": 3.5}, {"member": "a point 0.1 Å from the middle of the widest gap between the top atoms", "note": "In r²SCAN: The Ar is reflected, and keeps 2.91 eV (11.6% of its energy). Nothing else leaves within 632 fs. The impact reaches the slab's back, so the slab wasn't relaxed. Its own record lists a doubt.", "r²SCAN": 11.6}, {"member": "point 1 of an evenly scattered sequence", "note": "In r²SCAN: The Ar is reflected, and keeps 2.16 eV (8.6% of its energy). Nothing else leaves within 534 fs. Once relaxed, atoms of the slab that have moved by over 1 Å: 2 Cl (the deepest began 2.0 Å above the host's top). The furthest move is 9.16 Å. Bonds between its remaining atoms that are broken: 1 Ge–Ge and 1 Ge–Cl. New ones: 2 Ge–Cl (2.32 to 2.38 Å).", "r²SCAN": 8.6}, {"member": "point 2 of an evenly scattered sequence", "note": "In r²SCAN: The Ar is reflected, and keeps 3.25 eV (13.0% of its energy). Nothing else leaves within 495 fs. Once relaxed, atoms of the slab that have moved by over 1 Å: 2 Ge (the deepest began 4.0 Å beneath the host's top). The furthest move is 2.15 Å. Bonds between its remaining atoms that are broken: 4 Ge–Ge. New ones: 4 Ge–Ge (2.48 to 2.49 Å).", "r²SCAN": 13.0}]}, {"quantity": "the projectile's greatest depth beneath the host's highest atom, in Å", "methods_and_checks": ["Each value is from one trajectory of a neutral atom into a slab at rest, by Born–Oppenheimer dynamics in VASP in the functional that is named. It hasn't been checked against measurements."], "members": [{"member": "a point 0.1 Å from the highest Ge atom", "note": "Its own record lists a doubt.", "r²SCAN": -2.27}, {"member": "a point 0.1 Å from the highest atom, which is Cl", "note": "Its own record lists a doubt.", "r²SCAN": -3.17}, {"member": "a point 0.1 Å from the middle of the widest gap between the top atoms", "note": "Its own record lists a doubt.", "r²SCAN": 1.19}, {"member": "point 1 of an evenly scattered sequence", "r²SCAN": -1.05}, {"member": "point 2 of an evenly scattered sequence", "r²SCAN": 1.19}]}, {"quantity": "the greatest kinetic energy of any of the slab's atoms, in eV", "methods_and_checks": ["Each value is from one trajectory of a neutral atom into a slab at rest, by Born–Oppenheimer dynamics in VASP in the functional that is named. It hasn't been checked against measurements."], "members": [{"member": "a point 0.1 Å from the highest Ge atom", "note": "Its own record lists a doubt.", "r²SCAN": 16.31}, {"member": "a point 0.1 Å from the highest atom, which is Cl", "note": "Its own record lists a doubt.", "r²SCAN": 11.92}, {"member": "a point 0.1 Å from the middle of the widest gap between the top atoms", "note": "Its own record lists a doubt.", "r²SCAN": 12.48}, {"member": "point 1 of an evenly scattered sequence", "r²SCAN": 13.51}, {"member": "point 2 of an evenly scattered sequence", "r²SCAN": 11.7}]}, {"quantity": "the potential energy at the step with the greatest force on the projectile, in eV", "methods_and_checks": ["Single points in VASP on structures from one r²SCAN trajectory for each member, counted from the slab at rest and the projectile far away. All the methods share those structures, and what an impact leaves is partly chance, so their agreement doesn't make a jump between members a trend. No such energy has been checked against a measurement."], "members": [{"member": "a point 0.1 Å from the highest Ge atom", "note": "Its own record lists a doubt.", "r²SCAN": 11.62, "r²SCAN+rVV10": 11.5, "PBEsol": 10.84, "RPBE": 11.74}, {"member": "a point 0.1 Å from the highest atom, which is Cl", "note": "Its own record lists a doubt.", "r²SCAN": 14.15, "r²SCAN+rVV10": 14.04, "PBEsol": 13.34, "RPBE": 14.28}, {"member": "a point 0.1 Å from the middle of the widest gap between the top atoms", "note": "Its own record lists a doubt.", "r²SCAN": 17.97, "r²SCAN+rVV10": 17.74, "PBEsol": 16.95, "RPBE": 18.6}, {"member": "point 1 of an evenly scattered sequence", "r²SCAN": 10.24, "r²SCAN+rVV10": 10.12, "PBEsol": 9.5, "RPBE": 10.36}, {"member": "point 2 of an evenly scattered sequence", "r²SCAN": 17.67, "r²SCAN+rVV10": 17.43, "PBEsol": 16.62, "RPBE": 18.32}], "agreement": {"margin": 0.2, "all methods": {"on_each_member's_sign": {"agree": 5, "disagree": 0}, "on_each_pair's_order": {"agree": 10, "disagree": 0}}, "r²SCAN+rVV10 against r²SCAN": {"on_each_member's_sign": {"agree": 5, "disagree": 0}, "on_each_pair's_order": {"agree": 10, "disagree": 0}, "mean_difference": -0.164, "mean_absolute_difference_as_percent_of_the_mean_size": 1.1, "mean_absolute_difference_in_changes_between_members_as_percent_of_their_mean_size": 1.7}, "PBEsol against r²SCAN": {"on_each_member's_sign": {"agree": 5, "disagree": 0}, "on_each_pair's_order": {"agree": 10, "disagree": 0}, "mean_difference": -0.88, "mean_absolute_difference_as_percent_of_the_mean_size": 6.1, "mean_absolute_difference_in_changes_between_members_as_percent_of_their_mean_size": 4.0}, "RPBE against r²SCAN": {"on_each_member's_sign": {"agree": 5, "disagree": 0}, "on_each_pair's_order": {"agree": 10, "disagree": 0}, "mean_difference": 0.33, "mean_absolute_difference_as_percent_of_the_mean_size": 2.3, "mean_absolute_difference_in_changes_between_members_as_percent_of_their_mean_size": 7.3}}}, {"quantity": "the lasting energy of the relaxed slab and of all that left it, in eV", "methods_and_checks": ["Single points in VASP on structures from one r²SCAN trajectory for each member, counted from the slab at rest and the projectile far away. All the methods share those structures, and what an impact leaves is partly chance, so their agreement doesn't make a jump between members a trend. No such energy has been checked against a measurement. The periodic cells are small, which can change what leaves and the damage. Such cells were tested against much larger ones with Ar, on a learned potential. Where either cell lost an atom off its top, both lost as many in about 70%. The counts of broken bonds differed by 28% of their mean. Bonds are judged by distance."], "members": [{"member": "a point 0.1 Å from the highest Ge atom", "note": "One k-point couples the damage to its periodic images, so each method's value includes +0.61 eV, by which a shifted 2×2 mesh changes r²SCAN's on the same structures. Its own record lists a doubt.", "r²SCAN": 6.12, "r²SCAN+rVV10": 6.06, "PBEsol": 5.29, "RPBE": 5.2}, {"member": "a point 0.1 Å from the highest atom, which is Cl", "note": "One k-point couples the damage to its periodic images, so each method's value includes +0.62 eV, by which a shifted 2×2 mesh changes r²SCAN's on the same structures. Its own record lists a doubt.", "r²SCAN": 3.9, "r²SCAN+rVV10": 3.95, "PBEsol": 3.41, "RPBE": 2.97}, {"member": "a point 0.1 Å from the middle of the widest gap between the top atoms", "note": "The impact reaches the slab's back, so the slab wasn't relaxed. Its own record lists a doubt."}, {"member": "point 1 of an evenly scattered sequence", "note": "One k-point couples the damage to its periodic images, so each method's value includes +0.20 eV, by which a shifted 2×2 mesh changes r²SCAN's on the same structures.", "r²SCAN": 1.73, "r²SCAN+rVV10": 1.64, "PBEsol": 1.48, "RPBE": 1.92}, {"member": "point 2 of an evenly scattered sequence", "note": "One k-point couples the damage to its periodic images, so each method's value includes +0.36 eV, by which a shifted 2×2 mesh changes r²SCAN's on the same structures.", "r²SCAN": 2.12, "r²SCAN+rVV10": 2.14, "PBEsol": 1.88, "RPBE": 1.8}], "agreement": {"margin": 0.3, "all methods": {"on_each_member's_sign": {"agree": 4, "disagree": 0}, "on_each_pair's_order": {"agree": 5, "disagree": 0, "too_close_to_tell": 1}}, "r²SCAN+rVV10 against r²SCAN": {"on_each_member's_sign": {"agree": 4, "disagree": 0}, "on_each_pair's_order": {"agree": 6, "disagree": 0}, "mean_difference": -0.02, "mean_absolute_difference_as_percent_of_the_mean_size": 1.6, "mean_absolute_difference_in_changes_between_members_as_percent_of_their_mean_size": 3.3}, "PBEsol against r²SCAN": {"on_each_member's_sign": {"agree": 4, "disagree": 0}, "on_each_pair's_order": {"agree": 6, "disagree": 0}, "mean_difference": -0.453, "mean_absolute_difference_as_percent_of_the_mean_size": 13.0, "mean_absolute_difference_in_changes_between_members_as_percent_of_their_mean_size": 13.4}, "RPBE against r²SCAN": {"on_each_member's_sign": {"agree": 4, "disagree": 0}, "on_each_pair's_order": {"agree": 5, "disagree": 0, "too_close_to_tell": 1}, "mean_difference": -0.495, "mean_absolute_difference_as_percent_of_the_mean_size": 17.0, "mean_absolute_difference_in_changes_between_members_as_percent_of_their_mean_size": 26.5}}}]}